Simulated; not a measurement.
{"formula": "Y3Rh2Ga3", "space_group": "Cmcm", "property": "plasma frequency and Fermi velocity", "method": {"name": "r²SCAN", "program": "The DFT code and BoltzTraP2 26.3.1", "known_error": "In our tests on 28 metals, its plasma frequencies missed the measured ones by 13% in the median and were mostly too high, most of all in the magnets Fe and FeSn, at 1.7 and 2.6 times the measured."}, "notes": ["BoltzTraP2 interpolated the bands from 303 irreducible k-points. The sums over the Fermi surface are at 300 K, without spin–orbit coupling. The plasma frequency is Drude's, unscreened. All electrons are taken to have one mean free path λ, which isn't calculated. Correlations that make electrons heavier are left out."], "values": {"plasma_frequency_eV": 2.81, "rms_fermi_velocity_1e5_m_per_s": 3.36, "resistivity_times_mean_free_path_1e-16_ohm_m2": 22.6, "lowest_plasma_frequency_eV": 1.9, "highest_plasma_frequency_eV": 3.81, "resistivity_times_mean_free_path_along_best_axis_1e-16_ohm_m2": 12.8, "resistivity_times_mean_free_path_along_worst_axis_1e-16_ohm_m2": 45.6}, "structure": {"cell": {"a": 4.253, "b": 10.778, "c": 14.236}, "sites": [["Y", "4c", 0, 0.143, 0.25], ["Y", "8f", 0, 0.4167, 0.1099], ["Rh", "8f", 0, 0.2862, 0.5888], ["Ga", "4c", 0, 0.8395, 0.25], ["Ga", "8f", 0, 0.1183, 0.0394]], "relaxed_in": "r²SCAN", "starting_structure": "a guess, made by putting other elements into a structure that a learned potential had relaxed, and scaling its cell"}, "ground_state": {"method": "r²SCAN", "program": "dft", "energy_above_hull_meV_per_atom": 25, "magnetic_order": "none"}, "notes_on_the_results": {"notes": ["The plasma frequency is 3.81 eV along a, 2.37 along b and 1.90 along c, with a root mean square of 2.81. On their own k-mesh, these sums have 0.55 states per eV and atom at the Fermi level.", "The resistivity times λ is 12.8 × 10⁻¹⁶ Ω m² along a, 30.9 along b and 45.6 along c, with a harmonic mean of 22.6."]}, "run_times": {"this_property": ["r²SCAN single point with band energies, 5 runs (16 atoms, 180 k-points): from 21 s (bands at 60 k-points) to 56 s (bands at 320 k-points) on 16 vCPUs, summing to 3.0 min.", "BoltzTraP2, band interpolation and Boltzmann transport, 3 runs (16 atoms, 11 bands): from 2 s (60 irreducible k-points) to 3 s (303 irreducible k-points) on 4 vCPUs (AMD EPYC), summing to 7 s.", "Together these used 48 vCPU-minutes."]}}